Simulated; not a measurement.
{"series": "Adsorption of GaCl3 on α-Al₂O₃(0001)", "what_changes": "how the surface is ended", "about": "These values are gathered from the members' own records, and the series may have further members that aren't given here. A pair of members is compared in the methods that have both. The methods disagree on it if two put it in opposite orders, each by more than any stated margin, and it's otherwise too close to tell if one is within that margin. Signs are counted likewise. A percentage is null where the mean size is within the margin. Agreement between methods doesn't show that they're right.", "quantities": [{"quantity": "adsorption energy, in eV", "methods_and_checks": ["Plane-wave PAW DFT, with one adsorbate in a periodic slab's cell. A learned potential proposed the poses, r²SCAN+rVV10 relaxed the best, and the other functionals took its lowest structure, which they relaxed again on metals and left as it was elsewhere, so another form may be lower in them. Each value is for the lowest structure found in which the adsorbate stays whole, counted from the clean slab and the free adsorbate, and is negative for binding. A member that reacted in every start, or in effect in its lowest structure, is missing. Reactions weren't searched for and no barrier was calculated, so a member with no remark on a lower product may be only metastable too. Members can also differ in their cell, as each one's coverage shows, and unlike surfaces in their slab's thickness and in how fully they're ended."], "members": [{"member": "bare α-Al₂O₃(0001)", "note": "0.7 per nm²; Cl bonded to the surface's Al at 2.27 Å; counted from the monomer, though its vapour can be largely dimers; its class is unchecked against measurements", "r²SCAN+rVV10": -4.69, "rev-vdW-DF2": -4.22, "RPBE-D3": -3.97, "HSE06-D3": -4.74, "ωB97M-V": -4.57}, {"member": "fluorinated α-Al₂O₃(0001), with 15.3 bridging F per nm²", "note": "0.7 per nm²; no bond to the surface; counted from the monomer, though its vapour can be largely dimers; its class is unchecked against measurements", "r²SCAN+rVV10": -0.39, "rev-vdW-DF2": -0.31, "RPBE-D3": -0.37, "HSE06-D3": -0.51, "ωB97M-V": -0.42}, {"member": "hydroxylated α-Al₂O₃(0001), with 15.3 bridging OH per nm²", "note": "0.7 per nm²; Ga bonded to the surface's O at 2.14 Å, hydrogen-bonded; counted from the monomer, though its vapour can be largely dimers; its class is unchecked against measurements", "r²SCAN+rVV10": -2.24, "rev-vdW-DF2": -1.92, "RPBE-D3": -1.74, "HSE06-D3": -2.35, "ωB97M-V": -2.2}], "agreement": {"margin": 0.05, "all methods": {"on_each_member's_sign": {"agree": 3, "disagree": 0}, "on_each_pair's_order": {"agree": 3, "disagree": 0}}, "rev-vdW-DF2 against r²SCAN+rVV10": {"on_each_member's_sign": {"agree": 3, "disagree": 0}, "on_each_pair's_order": {"agree": 3, "disagree": 0}, "mean_difference": 0.29, "mean_absolute_difference_as_percent_of_the_mean_size": 11.9, "mean_absolute_difference_in_changes_between_members_as_percent_of_their_mean_size": 9.1}, "RPBE-D3 against r²SCAN+rVV10": {"on_each_member's_sign": {"agree": 3, "disagree": 0}, "on_each_pair's_order": {"agree": 3, "disagree": 0}, "mean_difference": 0.413, "mean_absolute_difference_as_percent_of_the_mean_size": 16.9, "mean_absolute_difference_in_changes_between_members_as_percent_of_their_mean_size": 16.3}, "HSE06-D3 against r²SCAN+rVV10": {"on_each_member's_sign": {"agree": 3, "disagree": 0}, "on_each_pair's_order": {"agree": 3, "disagree": 0}, "mean_difference": -0.0933, "mean_absolute_difference_as_percent_of_the_mean_size": 3.8, "mean_absolute_difference_in_changes_between_members_as_percent_of_their_mean_size": 1.6}, "ωB97M-V against r²SCAN+rVV10": {"on_each_member's_sign": {"agree": 3, "disagree": 0}, "on_each_pair's_order": {"agree": 3, "disagree": 0}, "mean_difference": 0.0433, "mean_absolute_difference_as_percent_of_the_mean_size": 2.6, "mean_absolute_difference_in_changes_between_members_as_percent_of_their_mean_size": 3.5}}}]}